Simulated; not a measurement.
{"property": "segregation of a dopant, solute or vacancy to a planar fault", "host": "SiC", "host_structure": "4H", "fault": "single Shockley stacking fault (3,1) on (0 0 0 1)", "guest": "As on a site of C, at a charge of +1", "series": ["Guests on sites of C at the single Shockley stacking fault (3,1) on (0 0 0 1) in 4H-SiC"], "definition": "A segregation energy is that of the cell with the guest at a site, less that with it at the reference, 13.5 Å from the fault's middle. A negative one means that the fault binds the guest. The fault's numbers are Zhdanov's, counted towards the Si face. The cell has a uniform background of opposite charge, and no free carriers. The record is for this charge alone, which needn't be the stable one. The fault is polar: in r²SCAN an electron's potential energy steps by −0.009 eV across it, as the height rises towards the cation face. So a positive guest lies 0.009 eV higher anywhere above the fault, until free carriers screen the step. Its energies are shifted to count from the crystal on the other side, with the repeated cell's own field taken out. Every method takes r²SCAN's step, so they agree more than they otherwise would. The perfect crystal has two unlike sites, and the reference is the lower, which is cubic. Far from the fault the hexagonal one lies 0.003 eV higher in r²SCAN, and that much of such a site's energy isn't the fault's doing.", "method": "r²SCAN in VASP 6.6.1, with plane waves and PAW, in a fixed periodic cell of 288 sites, in which the faults lie 30 Å apart and the guest 10.7 Å from its images. The learned potential PET-MAD, which knows no charge, relaxed 24 starts, with the guest or its neighbours pushed off each site. r²SCAN relaxed every atom, from each ideal site, shaken and without symmetry. It took the PAW files C, Si and As, and our own optimiser moved the atoms. Any Bader charges are critic2's, on VASP's grid, and any moments are within the PAW spheres. The plane waves had a cutoff of 500 eV, with Gaussian smearing of 0.01 eV, and energies are taken to zero width. The k-mesh was 2×2×1, shifted off Γ. Each final structure was run with and without spin, unless it had closed shells and a gap of over 0.4 eV, and the lower state kept. HSE06 and PBEsol repeated the main sites as single points on r²SCAN's structures, at 500 and 500 eV. The structures were scaled by 1.001 for PBEsol, which brings the pure host to that functional's own volume. HSE06 began from r²SCAN's spin, at the one k-point (¼, ¼, ¼) and with a coarser grid for the orbitals, and its energies add r²SCAN's change from those to its own mesh and grid. There is no spin–orbit coupling, and no vibration or temperature. Neighbours are listed out to 2.30 Å, or to 1.22 times the nearest one's distance if that is more. The clean fault's and the perfect crystal's values are from smaller cells, with their own meshes and cutoffs. VASP's warning BRMIX is harmless where it comes from starting a charged cell with neutral atoms' densities.", "known_errors": "No segregation energy has been checked against a measurement. Wider or longer cells moved ten guests' energies by 0.003 eV (3%) on average, and at most by 0.019. A search with about three times the starts, and harder shakes, changed one of 32 cases drawn at random by over 0.01 eV: an interstitial H, by 0.08. None of those guests had a lone pair. Any checks and tests that are quoted were made in another program, our DFT code, on like cells. On 33 cases in semiconductors, the two programs' segregation energies differed on average by 0.005 eV (2%) in r²SCAN and 0.004 (2%) in HSE06, and at most by 0.04 of 1.5 eV.", "segregation_energy_on_the_site_nearest_the_fault's_middle_eV": {"r2SCAN": 0.108, "HSE06": 0.113, "PBEsol": 0.108}, "agreement": "The methods agree on the sign. They span 0.005, or 5% of their mean size.", "lowest_site_near_the_fault": {"height_ang": -4.09, "segregation_energy_eV": {"r2SCAN": 0.007, "HSE06": 0.016, "PBEsol": 0.012}}, "sites": [{"height_ang": 0.94, "segregation_energy_eV": {"r2SCAN": 0.108, "HSE06": 0.113, "PBEsol": 0.108}, "r2SCAN": {"without_the_guest": {"stacking": "cubic", "neighbours_ang": "4 Si at 1.885"}, "neighbours_ang": "4 Si at 2.194", "move_off_the_site_ang": 0.02, "bader_charge_e": -1.9, "gap_on_a_mesh_that_misses_the_band_edges_eV": 2.16}}, {"height_ang": -1.58, "segregation_energy_eV": {"r2SCAN": 0.008, "HSE06": 0.007, "PBEsol": 0.012}, "r2SCAN": {"without_the_guest": {"stacking": "cubic", "neighbours_ang": "3 Si at 1.883, 1 Si at 1.888"}, "neighbours_ang": "3 Si at 2.191, 1 Si at 2.205", "move_off_the_site_ang": 0.03, "bader_charge_e": -1.9, "gap_on_a_mesh_that_misses_the_band_edges_eV": 2.13}}, {"height_ang": 3.46, "segregation_energy_eV": {"r2SCAN": 0.073}, "r2SCAN": {"without_the_guest": {"stacking": "hexagonal", "neighbours_ang": "3 Si at 1.884, 1 Si at 1.893"}, "neighbours_ang": "3 Si at 2.195, 1 Si at 2.204", "move_off_the_site_ang": 0.02, "bader_charge_e": -1.9, "gap_on_a_mesh_that_misses_the_band_edges_eV": 2.37}}, {"height_ang": -4.09, "segregation_energy_eV": {"r2SCAN": 0.007, "HSE06": 0.016, "PBEsol": 0.012}, "r2SCAN": {"without_the_guest": {"stacking": "hexagonal", "neighbours_ang": "3 Si at 1.882, 1 Si at 1.894"}, "neighbours_ang": "3 Si at 2.191, 1 Si at 2.207", "move_off_the_site_ang": 0.01, "bader_charge_e": -1.9, "gap_on_a_mesh_that_misses_the_band_edges_eV": 2.25}}, {"height_ang": 13.53, "role": "the reference", "stands_at_eV": 0.009, "r2SCAN": {"without_the_guest": {"stacking": "cubic", "neighbours_ang": "4 Si at 1.886"}, "neighbours_ang": "3 Si at 2.195, 1 Si at 2.202", "move_off_the_site_ang": 0.04, "bader_charge_e": -1.9, "gap_on_a_mesh_that_misses_the_band_edges_eV": 2.56}}, {"height_ang": -14.16, "segregation_energy_eV": {"r2SCAN": 0.003}, "r2SCAN": {"without_the_guest": {"stacking": "hexagonal", "neighbours_ang": "3 Si at 1.882, 1 Si at 1.894"}, "neighbours_ang": "3 Si at 2.191, 1 Si at 2.207", "move_off_the_site_ang": 0.01, "bader_charge_e": -1.9, "gap_on_a_mesh_that_misses_the_band_edges_eV": 2.52}}], "clean_fault_r2SCAN": {"energy_mJ_per_m2": 15.1, "expansion_along_the_normal_ang": 0.001, "volume_for_each_site_ang3": 10.32}, "perfect_crystal_r2SCAN": {"space_group": "P6_3mc (186)", "unstrained_cell_to_which_the_indices_refer": {"a_ang": 3.076, "b_ang": 3.076, "c_ang": 10.071, "alpha": 90.0, "beta": 90.0, "gamma": 120.0}, "bulk_modulus_at_fixed_shape_and_sites_GPa": 228, "unstrained_gap_on_its_own_denser_mesh_eV": 2.61}, "structures_r2SCAN": {"about": "The atoms are those nearest the guest, in Å from it, with z along the fault's normal.", "cell_ang": [[9.228, -5.328, 0.0], [0.0, 10.655, 0.0], [-1.538, -0.888, 30.214]], "at_a_height_of_0.94_ang": ["As 0.000 0.000 0.000", "Si -1.783 1.029 0.759", "Si -0.001 -2.059 0.759", "Si 1.783 1.029 0.759", "Si 0.000 0.001 -2.195", "C -1.572 -0.907 -2.558", "C 1.572 -0.907 -2.559", "C 0.000 1.816 -2.559", "C 1.570 2.717 0.022", "C 3.138 0.001 0.022", "C -1.568 -2.718 0.022", "C 1.567 -2.718 0.022", "C -3.138 0.001 0.022", "C -1.570 2.717 0.022", "C -1.573 0.907 2.602", "C 1.572 0.907 2.603", "C -0.001 -1.816 2.603", "Si -0.001 -0.001 3.182"], "at_the_reference": ["As 0.000 0.000 0.000", "Si -1.778 -1.027 0.773", "Si 0.000 2.054 0.774", "Si 1.778 -1.027 0.774", "Si -0.002 -0.001 -2.202", "C 1.573 0.908 -2.538", "C -0.001 -1.819 -2.538", "C -1.576 0.908 -2.539", "C 1.567 2.718 0.039", "C -1.568 2.717 0.039", "C 3.137 -0.003 0.039", "C 1.570 -2.717 0.039", "C -3.138 -0.003 0.039", "C -1.571 -2.717 0.039", "C -1.571 -0.908 2.618", "C 0.001 1.814 2.619", "C 1.572 -0.907 2.619", "Si 0.000 0.000 3.193"]}, "run_times": ["r²SCAN relaxation of the perfect crystal, in VASP (8 atoms): 614 s on 16 vCPUs (AMD EPYC).", "r²SCAN relaxation of a fault, with single points of it and of the perfect crystal, in VASP, 2 runs (24 to 40 atoms): 473 to 1,213 s each on 32 vCPUs (AMD EPYC).", "a search of a guest's sites and forms on the learned potential PET-MAD (288 atoms): 241 s on 16 vCPUs (AMD EPYC).", "r²SCAN runs of the wide cell without a guest, in VASP, 2 runs (288 atoms): 713 to 6,084 s each on 32 vCPUs (AMD EPYC).", "r²SCAN relaxation and single point of a guest at one site, in VASP, 6 runs (288 atoms): 3,743 to 5,654 s each on 32 vCPUs (AMD EPYC).", "HSE06 single points on r²SCAN's structures, in VASP, 4 runs (288 atoms): 2,425 to 3,054 s each on 32 vCPUs (AMD EPYC, Intel Xeon).", "PBEsol search for the perfect crystal's volume, in VASP (8 atoms): 41 s on 16 vCPUs (AMD EPYC).", "PBEsol single points on r²SCAN's structures, in VASP, 4 runs (288 atoms): 373 to 508 s each on 32 vCPUs (AMD EPYC)."]}